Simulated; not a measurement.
{"series": "Wet etching by water, helped by HF, with 3 further water molecules: Si–Cl, with H or SiH₃ on the centre", "what_changes": "the number of SiH₃ groups on the centre", "about": "These values are gathered from the members' own records, and the series may have further members that aren't given here. A pair of members is compared in the methods that have both. The methods disagree on it if two put it in opposite orders, each by more than any stated margin, and it's otherwise too close to tell if one is within that margin. Signs are counted likewise. A percentage is null where the mean size is within the margin. Agreement between methods doesn't show that they're right.", "quantities": [{"quantity": "the free-energy barrier at 25 °C, in kJ/mol, as the largest rise from the separate reactants, their complex or an intermediate", "methods_and_checks": ["Each cluster is a free molecule, whose name gives the bond that breaks after a dash, or as atoms 1 and 2 of its SMILES, and one step's rate isn't a film's etch rate. The functionals' values are def2-TZVPD single points by PySCF 2.15.1, in SMD water unless another continuum is named, on B3LYP-D4's structures, which a learned potential proposed, and with B3LYP-D4's vibrations. Any CCSD(T) is Psi4 1.11's DLPNO, with MP2's correction to the basis limit and ωB97M-V's solvation. The separate reactants are the cluster alone, and the etchant with its waters, each at 1 mol/L but for water, which is pure. Every method's barrier is along the path whose top is the lowest found by ωB97M-V, though it may start from a minimum beside that path, and every method's highest free energy is on that same path, which needn't be the lowest by the other methods. These calculations missed their check against measurements. ωB97M-V's barriers are 13 kJ/mol (17%) off on average for molecules in water, and order 49 of 53 clearly different pairs rightly, but its differences are about as far off as the measured ones are large. Against films' etch rates it's 27 kJ/mol (30%) off for Si, Ge and their compounds, and 44 (54%) too low for metals' oxides. It orders only 24 of 35 clear pairs of films rightly, and wrongly makes nitride faster than silica in dilute HF, and Ge slower than Si in H₂O₂.", "Water's own path also runs in such a bath, so a barrier above water's doesn't mean that this etchant slows the step."], "members": [{"member": "SiH₃–Cl", "note": "Associative.", "ωB97M-V": 32.5, "PBE0-D3(BJ)": 27.7, "r²SCAN-D4": 27.3, "LC-ωPBE-D3(BJ)": 32.1, "CCSD(T)": 45.1, "ωB97M-V in C-PCM": 36.0}, {"member": "SiH₂(SiH₃)–Cl", "note": "Associative. Its record lists a doubt.", "ωB97M-V": 33.5, "PBE0-D3(BJ)": 37.1, "r²SCAN-D4": 35.5, "LC-ωPBE-D3(BJ)": 35.3, "CCSD(T)": 43.6, "ωB97M-V in C-PCM": 40.0}, {"member": "SiH(SiH₃)₂–Cl", "note": "Associative. Its record lists a doubt.", "ωB97M-V": 35.1, "PBE0-D3(BJ)": 38.9, "r²SCAN-D4": 37.6, "LC-ωPBE-D3(BJ)": 36.7, "CCSD(T)": 48.9, "ωB97M-V in C-PCM": 42.1}, {"member": "Si(SiH₃)₃–Cl", "note": "Associative. Its record lists a doubt.", "ωB97M-V": 34.6, "PBE0-D3(BJ)": 41.1, "r²SCAN-D4": 39.5, "LC-ωPBE-D3(BJ)": 38.1, "CCSD(T)": 47.9, "ωB97M-V in C-PCM": 40.1}], "agreement": {"margin": 4.0, "all methods": {"on_each_member's_sign": {"agree": 4, "disagree": 0}, "on_each_pair's_order": {"agree": 0, "disagree": 0, "too_close_to_tell": 6}}, "PBE0-D3(BJ) against ωB97M-V": {"on_each_member's_sign": {"agree": 4, "disagree": 0}, "on_each_pair's_order": {"agree": 0, "disagree": 0, "too_close_to_tell": 6}, "mean_difference": 2.27, "mean_absolute_difference_as_percent_of_the_mean_size": 13.8, "mean_absolute_difference_in_changes_between_members_as_percent_of_their_mean_size": null}, "r²SCAN-D4 against ωB97M-V": {"on_each_member's_sign": {"agree": 4, "disagree": 0}, "on_each_pair's_order": {"agree": 0, "disagree": 0, "too_close_to_tell": 6}, "mean_difference": 1.05, "mean_absolute_difference_as_percent_of_the_mean_size": 10.8, "mean_absolute_difference_in_changes_between_members_as_percent_of_their_mean_size": null}, "LC-ωPBE-D3(BJ) against ωB97M-V": {"on_each_member's_sign": {"agree": 4, "disagree": 0}, "on_each_pair's_order": {"agree": 0, "disagree": 0, "too_close_to_tell": 6}, "mean_difference": 1.62, "mean_absolute_difference_as_percent_of_the_mean_size": 5.4, "mean_absolute_difference_in_changes_between_members_as_percent_of_their_mean_size": null}, "CCSD(T) against ωB97M-V": {"on_each_member's_sign": {"agree": 4, "disagree": 0}, "on_each_pair's_order": {"agree": 0, "disagree": 0, "too_close_to_tell": 6}, "mean_difference": 12.4, "mean_absolute_difference_as_percent_of_the_mean_size": 36.7, "mean_absolute_difference_in_changes_between_members_as_percent_of_their_mean_size": null}, "ωB97M-V in C-PCM against ωB97M-V": {"on_each_member's_sign": {"agree": 4, "disagree": 0}, "on_each_pair's_order": {"agree": 0, "disagree": 0, "too_close_to_tell": 6}, "mean_difference": 5.62, "mean_absolute_difference_as_percent_of_the_mean_size": 16.6, "mean_absolute_difference_in_changes_between_members_as_percent_of_their_mean_size": null}}}, {"quantity": "the path's highest free energy above the separate reactants at 25 °C, in kJ/mol", "methods_and_checks": ["Each cluster is a free molecule, whose name gives the bond that breaks after a dash, or as atoms 1 and 2 of its SMILES, and one step's rate isn't a film's etch rate. The functionals' values are def2-TZVPD single points by PySCF 2.15.1, in SMD water unless another continuum is named, on B3LYP-D4's structures, which a learned potential proposed, and with B3LYP-D4's vibrations. Any CCSD(T) is Psi4 1.11's DLPNO, with MP2's correction to the basis limit and ωB97M-V's solvation. The separate reactants are the cluster alone, and the etchant with its waters, each at 1 mol/L but for water, which is pure. Every method's barrier is along the path whose top is the lowest found by ωB97M-V, though it may start from a minimum beside that path, and every method's highest free energy is on that same path, which needn't be the lowest by the other methods. These calculations missed their check against measurements. ωB97M-V's barriers are 13 kJ/mol (17%) off on average for molecules in water, and order 49 of 53 clearly different pairs rightly, but its differences are about as far off as the measured ones are large. Against films' etch rates it's 27 kJ/mol (30%) off for Si, Ge and their compounds, and 44 (54%) too low for metals' oxides. It orders only 24 of 35 clear pairs of films rightly, and wrongly makes nitride faster than silica in dilute HF, and Ge slower than Si in H₂O₂.", "Water's own path also runs in such a bath, so a barrier above water's doesn't mean that this etchant slows the step."], "members": [{"member": "SiH₃–Cl", "ωB97M-V": 32.5, "PBE0-D3(BJ)": 27.7, "r²SCAN-D4": 27.3, "LC-ωPBE-D3(BJ)": 32.1, "CCSD(T)": 45.1, "ωB97M-V in C-PCM": 36.0}, {"member": "SiH₂(SiH₃)–Cl", "ωB97M-V": 33.5, "PBE0-D3(BJ)": 37.1, "r²SCAN-D4": 35.5, "LC-ωPBE-D3(BJ)": 35.3, "CCSD(T)": 43.6, "ωB97M-V in C-PCM": 40.0}, {"member": "SiH(SiH₃)₂–Cl", "ωB97M-V": 35.1, "PBE0-D3(BJ)": 38.9, "r²SCAN-D4": 37.6, "LC-ωPBE-D3(BJ)": 36.7, "CCSD(T)": 48.9, "ωB97M-V in C-PCM": 42.1}, {"member": "Si(SiH₃)₃–Cl", "ωB97M-V": 34.6, "PBE0-D3(BJ)": 41.1, "r²SCAN-D4": 39.5, "LC-ωPBE-D3(BJ)": 38.1, "CCSD(T)": 47.9, "ωB97M-V in C-PCM": 40.1}], "agreement": {"margin": 4.0, "all methods": {"on_each_member's_sign": {"agree": 4, "disagree": 0}, "on_each_pair's_order": {"agree": 0, "disagree": 0, "too_close_to_tell": 6}}, "PBE0-D3(BJ) against ωB97M-V": {"on_each_member's_sign": {"agree": 4, "disagree": 0}, "on_each_pair's_order": {"agree": 0, "disagree": 0, "too_close_to_tell": 6}, "mean_difference": 2.27, "mean_absolute_difference_as_percent_of_the_mean_size": 13.8, "mean_absolute_difference_in_changes_between_members_as_percent_of_their_mean_size": null}, "r²SCAN-D4 against ωB97M-V": {"on_each_member's_sign": {"agree": 4, "disagree": 0}, "on_each_pair's_order": {"agree": 0, "disagree": 0, "too_close_to_tell": 6}, "mean_difference": 1.05, "mean_absolute_difference_as_percent_of_the_mean_size": 10.8, "mean_absolute_difference_in_changes_between_members_as_percent_of_their_mean_size": null}, "LC-ωPBE-D3(BJ) against ωB97M-V": {"on_each_member's_sign": {"agree": 4, "disagree": 0}, "on_each_pair's_order": {"agree": 0, "disagree": 0, "too_close_to_tell": 6}, "mean_difference": 1.62, "mean_absolute_difference_as_percent_of_the_mean_size": 5.4, "mean_absolute_difference_in_changes_between_members_as_percent_of_their_mean_size": null}, "CCSD(T) against ωB97M-V": {"on_each_member's_sign": {"agree": 4, "disagree": 0}, "on_each_pair's_order": {"agree": 0, "disagree": 0, "too_close_to_tell": 6}, "mean_difference": 12.4, "mean_absolute_difference_as_percent_of_the_mean_size": 36.7, "mean_absolute_difference_in_changes_between_members_as_percent_of_their_mean_size": null}, "ωB97M-V in C-PCM against ωB97M-V": {"on_each_member's_sign": {"agree": 4, "disagree": 0}, "on_each_pair's_order": {"agree": 0, "disagree": 0, "too_close_to_tell": 6}, "mean_difference": 5.62, "mean_absolute_difference_as_percent_of_the_mean_size": 16.6, "mean_absolute_difference_in_changes_between_members_as_percent_of_their_mean_size": null}}}]}